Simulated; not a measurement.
{"material": "amorphous Si₅₉Al₃₆Ti₅ oxide", "family": "silicate, aluminate and oxynitride glasses", "design": {"Al": 36, "Mg": 0, "Sr": 0, "La": 0, "Y": 0, "Sc": 0, "Ta": 0, "Ti": 5, "nitrogen": 0}, "nominal_atomic_percent": {"Si": 20.92, "Al": 12.77, "Ti": 1.77, "O": 64.54}, "method": "One small cell of this glass, which a learned potential quenched from the melt. r²SCAN in the DFT code relaxed the atoms without spin, in a cell whose volume the potential had set, and HSE06 was run on the result. A gap lies between a cell's highest filled and lowest empty levels at Γ, so tail and defect states count. The formation energy is from the elements' crystals and O₂ and N₂ molecules, with no correction. The quench is many orders of magnitude faster than any real melt's, and the glass has no hydrogen or pores, so a deposited film may be denser or lighter. This composition may crystallise or unmix when it is really melted.", "check_against_measurements": "None of these values has been checked against measurements.", "atoms_in_the_cell": {"Al": 10, "O": 51, "Si": 17, "Ti": 1}, "shows_crystalline_order": false, "formation_energy_ev_per_atom": -2.968, "r2scan_gap_ev": 3.835, "hse06_gap_ev": 5.231, "relaxation": {"converged": true, "steps": 6, "energy_change_ev": -0.091, "largest_force_left_ev_per_angstrom": 0.046}, "structure_from_the_learned_potential": {"cubic_cell_side_angstrom": 10.39, "positions_angstrom": {"Al": [[6.972, 6.412, 5.123], [2.87, 2.226, 7.928], [7.064, 6.003, 1.048], [2.702, 10.052, 10.118], [4.721, 3.921, 2.407], [8.217, 4.214, 6.324], [3.671, 6.659, 5.787], [9.865, 4.714, 1.718], [1.547, 7.8, 7.658], [2.872, 2.798, 0.138]], "O": [[7.604, 3.666, 7.805], [6.005, 10.222, 0.387], [6.212, 7.511, 1.026], [10.133, 1.002, 2.522], [8.792, 9.198, 1.856], [0.838, 4.889, 2.781], [2.727, 7.914, 6.463], [3.441, 5.431, 7.036], [7.269, 4.565, 4.751], [7.199, 4.801, 10.236], [7.921, 7.419, 4.066], [2.091, 8.697, 9.15], [6.214, 5.072, 2.407], [3.063, 8.844, 3.219], [8.321, 1.077, 0.613], [7.515, 0.095, 8.671], [5.976, 8.32, 8.975], [2.21, 7.147, 1.319], [3.757, 6.271, 9.618], [1.531, 2.46, 1.173], [4.249, 3.411, 0.894], [2.259, 0.971, 3.284], [10.362, 7.763, 6.953], [1.507, 4.431, 5.312], [2.862, 3.748, 8.968], [9.141, 6.491, 8.832], [3.704, 0.037, 5.265], [5.326, 6.692, 5.325], [1.619, 10.215, 1.037], [0.291, 4.687, 7.707], [6.04, 1.293, 5.184], [1.354, 6.552, 9.14], [8.602, 3.73, 2.493], [8.231, 6.034, 6.41], [5.298, 4.421, 8.557], [0.52, 7.835, 3.226], [3.421, 4.109, 3.495], [10.341, 4.665, 0.045], [2.603, 6.435, 4.002], [9.587, 3.336, 5.814], [4.868, 0.401, 2.982], [3.912, 8.731, 0.197], [4.298, 1.809, 7.106], [5.625, 9.855, 6.936], [6.064, 2.799, 3.106], [2.947, 1.268, 9.463], [7.838, 8.369, 7.19], [6.421, 2.298, 9.704], [1.432, 2.391, 7.02], [7.576, 0.709, 3.135], [8.77, 6.235, 1.684]], "Si": [[6.134, 1.193, 3.595], [0.057, 5.502, 9.092], [3.439, 10.343, 3.688], [5.57, 8.656, 0.119], [3.843, 5.045, 8.523], [2.088, 7.604, 2.899], [7.052, 0.866, 10.028], [1.271, 1.093, 1.979], [7.231, 4.019, 3.212], [4.892, 0.674, 6.172], [2.649, 7.35, 10.14], [6.737, 9.273, 7.919], [6.675, 3.809, 9.098], [2.026, 4.826, 3.844], [0.635, 3.656, 6.452], [8.728, 0.416, 2.026], [8.934, 7.192, 7.364]], "Ti": [[9.129, 7.708, 2.8]]}}, "structure_relaxed_by_dft": {"cubic_cell_side_angstrom": 10.39, "positions_angstrom": {"Al": [[7.004, 6.426, 5.132], [2.9, 2.202, 7.929], [7.053, 6.013, 1.051], [2.682, 10.039, 10.138], [4.702, 3.943, 2.403], [8.255, 4.199, 6.337], [3.726, 6.709, 5.847], [9.857, 4.714, 1.719], [1.543, 7.788, 7.654], [2.879, 2.789, 0.147]], "O": [[7.657, 3.655, 7.829], [6.009, 10.226, 0.377], [6.213, 7.527, 1.029], [10.095, 1.028, 2.496], [8.757, 9.204, 1.861], [0.818, 4.907, 2.795], [2.767, 7.949, 6.508], [3.459, 5.445, 7.044], [7.272, 4.56, 4.77], [7.204, 4.8, 10.254], [7.977, 7.412, 4.078], [2.081, 8.681, 9.16], [6.207, 5.09, 2.427], [3.063, 8.857, 3.199], [8.32, 1.066, 0.567], [7.45, 0.12, 8.623], [5.951, 8.331, 8.976], [2.199, 7.14, 1.305], [3.772, 6.267, 9.631], [1.55, 2.466, 1.206], [4.266, 3.406, 0.889], [2.195, 0.975, 3.313], [10.368, 7.748, 6.95], [1.523, 4.458, 5.326], [2.895, 3.731, 8.969], [9.154, 6.457, 8.838], [3.688, 0.045, 5.258], [5.363, 6.741, 5.345], [1.599, 10.216, 1.055], [0.295, 4.646, 7.718], [6.025, 1.271, 5.17], [1.372, 6.513, 9.126], [8.587, 3.733, 2.499], [8.253, 6.023, 6.419], [5.33, 4.453, 8.529], [0.517, 7.866, 3.2], [3.397, 4.113, 3.486], [10.347, 4.65, 0.053], [2.598, 6.457, 3.991], [9.616, 3.329, 5.791], [4.796, 0.48, 2.961], [3.907, 8.732, 0.223], [4.349, 1.719, 7.167], [5.631, 9.758, 6.853], [6.049, 2.824, 3.116], [2.934, 1.256, 9.482], [7.847, 8.339, 7.222], [6.406, 2.312, 9.7], [1.491, 2.383, 6.982], [7.529, 0.723, 3.087], [8.764, 6.241, 1.683]], "Si": [[6.098, 1.21, 3.575], [0.064, 5.469, 9.093], [3.394, 10.363, 3.685], [5.559, 8.666, 0.122], [3.856, 5.038, 8.524], [2.082, 7.617, 2.886], [7.033, 0.873, 9.996], [1.245, 1.095, 1.988], [7.225, 4.034, 3.225], [4.898, 0.624, 6.165], [2.636, 7.332, 10.126], [6.724, 9.254, 7.902], [6.69, 3.812, 9.097], [2.018, 4.855, 3.852], [0.658, 3.643, 6.446], [8.697, 0.424, 1.997], [8.951, 7.174, 7.386]], "Ti": [[9.136, 7.712, 2.782]]}}, "run_times": ["a learned potential's quench at 7 K/ps in LAMMPS, 4 melts to a run, 4 runs (398 to 403 atoms): 3,906 to 4,817 s each on 4 vCPUs (AMD EPYC).", "a learned potential's quench of 6 small cells in LAMMPS (79 atoms): 207 s on 4 vCPUs (AMD EPYC).", "r²SCAN relaxation, 6 runs (79 atoms): 20 to 67 s each on 16 vCPUs (AMD EPYC, Intel Xeon).", "r²SCAN single point, 6 runs (79 atoms): 6 to 21 s each on 16 vCPUs (AMD EPYC, Intel Xeon).", "HSE06 single point, 6 runs (79 atoms): 14 to 31 s each on 16 vCPUs (AMD EPYC, Intel Xeon)."]}